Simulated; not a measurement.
{"reaction": "GeCl4 + SiF2 → GeCl3SiClF2", "what": "Insertion in the gas: SiF2 inserts into the Ge–Cl bond.", "about": "One reaction of two uncharged molecules in the gas. The first is a precursor for atomic layer or chemical vapour deposition, a fragment of one or the product of its earlier exchanges, and the other a co-reactant, etchant, by-product or radical that it may meet. Such reactions run where doses overlap, and are only analogues of those on a surface. The reaction was listed by rule, so the same pair may react faster in another way, and its molecules may never have been made. Each is taken as a monomer, though some, such as BH3 and many of Al's, dimerise. Formulas show which atoms are joined, and no multiple bonds.", "method": {"program": "PySCF 2.15.1, in Gaussian basis sets with density fitting. Elements beyond Kr have scalar-relativistic core potentials, and lighter ones no relativity.", "search": "The learned potential OrbMol-v2 searched each molecule's shapes, conformers and spins. It sought the path from random guesses with the bonds half made, and by drawing the free molecules together, and followed each saddle down on both sides. Isomers of one complex are taken to interconvert freely.", "structures": "The lowest few forms of each molecule and the lowest path's saddles were relaxed in ωB97X-D3(BJ), in def2-TZVP with def2-SVP on C and H. So were that path's intermediates, and the reactants' complex and the deepest one where the potential binds them by over 34 kJ/mol, in one whole spin. That functional also gave the harmonic vibrations (by finite differences), the dipoles, the Mayer bond orders and the Hirshfeld charges, whose free atoms are spherical, spin-restricted Hartree–Fock ones.", "energies": "Single points on those structures in def2-TZVPD, with no counterpoise correction. ωB97M-V is the main method, and each molecule has the spin that is lowest in it. Open shells are unrestricted, and so is a singlet saddle, pair's complex or molecule with a partly filled d shell, where ωB97X-D3(BJ) finds that lower. Those states were tested for stability only in that functional, from which the others start. The d⁰ molecules of Cr, Ru and Os were tested too, unless a doubt says otherwise, but are taken as open shells only where all four functionals prefer that by 8 kJ/mol or more, since exact exchange favours it. Other singlet molecules are restricted and untested. r²SCAN has no exact exchange, and usually puts barriers too low. Spin–orbit coupling is left out, but for the levels of free O, OH and halogen atoms, which are from separate first-order PBE0 runs in our DFT code.", "CCSD(T)": "On restricted Hartree–Fock orbitals with a frozen core, in def2-TZVPP, plus MP2's change on going to def2-QZVPP. It isn't extrapolated to a complete basis. Transition metals' outer s and p shells, and the d shells of Ga to Br and In to I, are correlated in these valence bases with no counterpoise correction, which overbinds their saddles and complexes (by up to 26 kJ/mol, or 39%, in a few tests in MP2).", "thermal_terms": "Ideal gases at 1 bar, of rigid rotors with unscaled harmonic vibrations, each in one conformer. The entropy of modes under about 100 cm⁻¹ is damped by Grimme's formula. All the methods share these terms.", "rates": "Transition-state theory from the free reactants over each saddle, with Eckart's tunnelling. That is in series with their meeting, as hard spheres 5 Å across, and with the products' parting, by detailed balance with such a meeting (or for a single product, with its falling apart at kT/h). They're forward rates, in the limit of high pressure, with any complex in a steady state. An error of 10 kJ/mol changes one eightfold at 300 °C. The shared entropies' error can be tenfold too, and isn't in the spread."}, "known_errors": ["Against measurements on small molecules, ωB97M-V missed three of our five marks. Its reaction enthalpies are off by 7 kJ/mol on average (8%) in 27 cases with no transition metal, which passed, and by 20 (24%) in 14 with one, which missed. Its 16 rates of abstraction are off threefold on average, which passed. Its 12 other rates are off twentyfold, and their changes between like cases by 106%, which missed. The worst are its only two of transition metals: Ti(NMe2)4 with NH3 is ten million times too slow, for no known reason, and Fe(CO)4 with H2, which changes spin, 20,000 times too fast. Its 20 activation energies are off by 7 kJ/mol (42%), which missed. In that order CCSD(T), which lacks that Ti case, is off by 6%, 16%, elevenfold, eightfold and 21%. Four more cases have no calculated rate. Nearly all the rates are of silanes and germanes, and none is of Mo, W, Ru, Rh or Ir, nor of an exchange between centres, a silylation, an addition to an oxo or a transfer of O.", "In 47 random cases with a rate, most of them small, a separate search from other random starts gave one over ten times higher in 1 (2%), by 300,000 times, and over ten times lower in 2.", "DFT refines only the potential's lowest saddle for a stage, unless that fails. "], "molecules": {"GeCl4": {"spin": "singlet", "reacting_bonds": ["Ge–Cl 2.11 Å, order 1.12"], "charges_e": ["Ge +0.42"], "dipole_D": 0.0, "symmetry_number": 12}, "SiF2": {"spin": "singlet", "dipole_D": 1.09, "symmetry_number": 2}, "GeCl3SiClF2": {"spin": "singlet", "reacting_bonds": ["Ge–Si 2.36 Å, order 0.85", "Si–Cl 2.01 Å, order 1.28"], "charges_e": ["Ge +0.33", "Si +0.43"], "dipole_D": 0.92, "symmetry_number": 1}}, "the_parted_bond_in_the_product": "Ge–Cl 3.58 Å, order 0.02", "reaction_enthalpy_at_298_K_kJ_mol": {"ωB97M-V": -162.1, "PW6B95-D3(BJ)": -173.8, "PBE0-D3(BJ)": -188.8, "r²SCAN-D4": -196.9, "CCSD(T)": -174.9, "range": "34.8 kJ/mol, 19% of their mean size", "signs": "agree"}, "of_which_zero_point_kJ_mol": 7.5, "reaction_entropy_at_298_K_J_mol_K": -149.2, "ωB97M-V_reaction_free_energy_at_1_bar_kJ_mol": {"100 °C": -105.5, "200 °C": -89.4, "300 °C": -73.2, "400 °C": -57.1}, "paths": [{"whole_spin": "singlet", "tries": 192, "path": "The lowest found. A lower one may exist.", "stages": [{"saddle_between": "the reactants' complex and the product, by descents in DFT", "imaginary_mode_cm-1": "196i", "enthalpy_over_the_free_reactants_at_298_K_kJ_mol": {"ωB97M-V": 55.8, "PW6B95-D3(BJ)": 41.9, "PBE0-D3(BJ)": 32.1, "r²SCAN-D4": 26.8, "CCSD(T)": 58.8, "range": "32.0 kJ/mol, 74% of their mean size", "signs": "agree"}, "of_which_zero_point_kJ_mol": 3.3, "entropy_at_298_K_J_mol_K": -155.5, "parting": ["Ge–Cl 2.27 Å, order 0.72"], "forming": ["Ge–Si 2.61 Å, order 0.58", "Si–Cl 2.49 Å, order 0.51"], "charge_on_the_first_reactants_atoms_e": -0.01, "structure_Å": "Cl 0.00 0.00 0.00; Ge 1.91 0.86 -0.48; Cl 2.77 -0.71 -1.63; Cl 2.66 1.27 1.47; Cl 1.04 2.61 -1.63; F 3.84 2.73 -3.10; Si 3.53 2.61 -1.54; F 3.76 4.08 -0.98"}]}], "rates": {"°C": [100, 200, 300, 400], "log10_rate_constant_cm3_per_molecule_and_s": {"ωB97M-V": [-22.4, -20.7, -19.5, -18.7], "PW6B95-D3(BJ)": [-20.5, -19.2, -18.3, -17.6], "PBE0-D3(BJ)": [-19.1, -18.1, -17.4, -16.9], "r²SCAN-D4": [-18.4, -17.5, -16.9, -16.4], "CCSD(T)": [-22.9, -21.0, -19.8, -18.9], "range": [4.5, 3.5, 2.9, 2.5]}, "ωB97M-V_log10_chance_per_collision": [-12.9, -11.2, -10.1, -9.3], "ωB97M-V_limited_at_300_°C_by": "a saddle", "ωB97M-V_tunnelling_factor_at_the_highest_saddle": [1.0, 1.0, 1.0, 1.0]}, "doubts": ["A single product has to lose its energy in collisions, so at a reactor's low pressure the rate can be far lower, or the product may fall apart in another way."], "run_times": ["search over shapes, conformers and spins, with the learned potential OrbMol-v2, 3 runs (3 to 8 atoms): 10 to 16 s each on 4 vCPUs (AMD EPYC).", "ωB97X-D3(BJ) relaxations and vibrations, and single points in four functionals, in PySCF, 2 runs (5 to 8 atoms): 176 to 591 s each on 8 vCPUs (AMD EPYC, Intel Xeon).", "ωB97X-D3(BJ) relaxations and vibrations, and single points in four functionals, in PySCF (3 atoms): 40 s on 4 vCPUs (AMD EPYC).", "search for a reaction's path, with the learned potential OrbMol-v2, 2 runs (8 atoms): 103 to 248 s each on 16 vCPUs (AMD EPYC).", "ωB97X-D3(BJ) saddle search and vibrations, and single points in four functionals, in PySCF (8 atoms): 1,994 s on 8 vCPUs (AMD EPYC).", "CCSD(T) in a triple-zeta basis, and MP2 in that and a quadruple-zeta one, in PySCF, 2 runs (8 atoms): 1,226 to 1,654 s each on 16 vCPUs (AMD EPYC).", "CCSD(T) in a triple-zeta basis, and MP2 in that and a quadruple-zeta one, in PySCF (5 atoms): 247 s on 8 vCPUs (AMD EPYC).", "CCSD(T) in a triple-zeta basis, and MP2 in that and a quadruple-zeta one, in PySCF (3 atoms): 43 s on 4 vCPUs (AMD EPYC)."]}